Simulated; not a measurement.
{"formula": "Pd4SiP", "space_group": "Pnma", "property": "electric field gradients and quadrupole couplings", "method": {"name": "r²SCAN", "program": "dft", "known_error": "In our tests on 74 crystals, 83 quadrupole couplings of various elements lay typically 10% from the measured ones, and within 25% four times in five, though small ones can be far off."}, "notes": ["The gradients are for atoms at rest. Vzz is the tensor's principal value of largest size. A site's number counts its element's sites in the structure's order."], "caution": "Some of these results are doubtful; see the notes after them.", "values": {"sites": {"Pd1": {"Vzz_1e21_V_per_m2": null}, "Pd2": {"Vzz_1e21_V_per_m2": null}, "Pd3": {"Vzz_1e21_V_per_m2": null}, "Pd4": {"Vzz_1e21_V_per_m2": null}, "Si": {"Vzz_1e21_V_per_m2": 0.65, "asymmetry": 0.52}, "P": {"Vzz_1e21_V_per_m2": -2.6, "asymmetry": 0.41, "Vzz_axis": "at 13° to its shortest bond (to Pd)"}}}, "structure": {"cell": {"a": 6.393, "b": 3.557, "c": 15.1}, "sites": [["Pd", "4c", 0.0134, 0.25, 0.0733], ["Pd", "4c", 0.0825, 0.25, 0.7849], ["Pd", "4c", 0.0948, 0.25, 0.3425], ["Pd", "4c", 0.1401, 0.25, 0.5447], ["Si", "4c", 0.2542, 0.25, 0.94], ["P", "4c", 0.2361, 0.25, 0.1951]], "relaxed_in": "r²SCAN", "starting_structure": "a guess, made by putting other elements into another crystal's structure, and relaxing or resizing it with learned potentials"}, "ground_state": {"method": "r²SCAN", "program": "dft", "energy_above_hull_meV_per_atom": 10, "magnetic_order": "none"}, "notes_on_the_results": {"notes": ["In 10²¹ V/m², Vzz comes out as −2.17 (asymmetry 0.43) at Pd1, +2.48 (asymmetry 0.06) at Pd2, −1.29 (asymmetry 0.36) at Pd3 and +3.73 (asymmetry 0.83) at Pd4. That isn't given as a value, since it's what is left of large parts that cancel, on which our codes have disagreed.", "By Löwdin's projections, P's p orbital along the axis of Vzz holds 1.23 electrons, and the two across it 1.18 each on average. These counts move charge from anions to cations, so they compare only between sites with like neighbours, and to about 0.03 electron. In our tests an imbalance of under 0.2 electron followed the gradient poorly.", "At Si, a coarser mesh of k-points may change the gradient by up to a quarter, or by 0.04 × 10²¹ V/m² where it is small.", "Where the asymmetry is near 1, Vzz's sign and axis say little."]}, "run_times": {"this_property": ["r²SCAN single point with electric field gradients, 2 runs (24 atoms): 24 s (546 k-points) and 37 s (294 k-points) on 16 vCPUs.", "r²SCAN single point (24 atoms, 294 k-points): 63 s on 16 vCPUs (Intel Xeon).", "Together these used 33 vCPU-minutes."]}}